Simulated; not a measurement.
{"formula": "La4Te3S4", "space_group": "C2/m", "property": "dielectric response", "method": {"name": "r²SCAN perturbation theory for the field, and r²SCAN+rVV10 finite displacements for the vibrations, at 0 K", "program": "dft", "known_error": "In our tests against measurements, in r²SCAN, electronic permittivities of main-group and closed-shell compounds were typically 4% too high (65 crystals)."}, "notes": ["The indices and the reflectance, at normal incidence, hold well below the gap and above the vibrations, and the polarisability is by Clausius and Mossotti's relation. A single permittivity is a mean over directions, and the single index and the reflectance follow from the mean electronic permittivity. The principal indices are listed lowest first, and the birefringence is their spread.", "Tensors have x along a and y in the plane of a and b, and a Born tensor is that of the atom at its site's listed position, with a row for each direction of the field. An element's sites are numbered in the structure's order.", "The listed frequencies are harmonic, at Γ and transverse, with each degenerate set given once. Stability away from Γ wasn't calculated.", "The values leave out spin–orbit coupling.", "The remaining notes are on the crystal's structure and ground state.", "The gap in r²SCAN+rVV10 is typically 20 to 30% too narrow, by our tests."], "caution": "Some of these results are doubtful; see the notes after them.", "structure": {"cell": {"a": 7.026, "b": 14.578, "c": 7.009, "beta": 100.59}, "sites": [["La", "8j", 0.2425, 0.3416, 0.7464], ["Te", "2a", 0, 0, 0], ["Te", "4i", 0.3696, 0, 0.6298], ["S", "4g", 0, 0.2759, 0], ["S", "4h", 0, 0.2184, 0.5]], "relaxed_in": "r²SCAN+rVV10", "starting_structure": "a guess, made by putting other elements into another crystal's structure, and relaxing or resizing it with learned potentials"}, "values": {"static_permittivity": null, "electronic_permittivity": 6.75, "ionic_permittivity": null, "refractive_index": 2.6, "principal_refractive_indices": [2.476, 2.562, 2.749], "birefringence": 0.273, "reflectance_below_the_gap": 0.197, "electronic_polarisability_Å3_per_formula_unit": 55.3, "static_permittivity_tensor": null, "electronic_permittivity_tensor": [[7.15, 0, -0.49], [0, 6.13, 0], [-0.49, 0, 6.97]], "born_charges_e": [{"site": "La", "mean": 4.0, "tensor": [[3.99, -0.06, 0.41], [-0.09, 3.87, -0.11], [0.41, -0.12, 4.15]]}, {"site": "Te1", "mean": -2.85, "tensor": [[-2.78, 0, -0.55], [0, -2.84, 0], [-0.54, 0, -2.91]]}, {"site": "Te2", "mean": -1.04, "tensor": [[-0.47, 0, -1.1], [0, -1.72, 0], [-1.1, 0, -0.93]]}, {"site": "S1", "mean": -2.76, "tensor": [[-2.95, 0, 0.3], [0, -2.26, 0], [0.28, 0, -3.08]]}, {"site": "S2", "mean": -2.78, "tensor": [[-3.17, 0, 0.26], [0, -2.34, 0], [0.27, 0, -2.82]]}], "infrared_active_frequencies_cm-1": [5, 62, 73, 78, 83, 85, 125, 125, 151, 193, 196, 204, 231, 234, 298], "permittivity_that_each_adds": null, "other_optical_frequencies_cm-1": [69, 75, 87, 91, 94, 96, 146, 155, 180, 188, 200, 205, 236, 279, 300], "highest_polar_longitudinal_frequency_cm-1": 301}, "ground_state": {"method": "r²SCAN+rVV10", "program": "dft", "energy_above_hull_meV_per_atom": 28, "magnetic_order": "none"}, "notes_on_the_results": {"notes": ["The static permittivity is too unsure to count as a result. A polar vibration, at 5 cm⁻¹, is too near zero to tell whether the crystal would distort, since for such a vibration a real frequency under 20 cm⁻¹ can't be told from an imaginary one. As calculated, the static permittivity would be 12.4 along b, and from 16.0 to 264 in the plane of a and c, with a mean of 97.3. The polar vibrations' mean frequency, weighted by what each adds and taken over inverse squares, is only roughly 5 cm⁻¹.", "The lowest optical vibration's kinetic energy is 93% Te, and the highest one's 97% S.", "The structure's symmetry forbids piezoelectricity."]}, "run_times": {"this_property": ["r²SCAN+rVV10 finite-difference Γ-point phonons with their ground state (11 atoms, 45 k-points): 69 s on 16 vCPUs (AMD EPYC).", "r²SCAN DFPT permittivity and Born charges with their ground state (11 atoms, 45 k-points, further k-points of its own for the field's response): 39 s on 16 vCPUs (AMD EPYC).", "Together these used 29 vCPU-minutes."]}}